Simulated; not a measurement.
{"formula": "V5MoSb2", "space_group": "P-4m2", "property": "magnetic ground state among collinear orders", "method": {"name": "r²SCAN", "program": "dft", "known_error": "On metals of V to Ni other than oxides and halides in our tests, it told rightly whether a magnet has a net moment or is an antiferromagnet in 82 of 96, made strong magnets' net moments 14% too large on average, and gave moments to 13 of 22 that have no magnetic order. Its competing phases and elements may have used any of our builds. Put on one zero, their energies agreed within 0.13 meV per atom in nine of ten, but about one magnetic run in fifty ended in another state."}, "notes": ["The values leave out spin–orbit coupling."], "structure": {"cell": {"a": 4.923, "c": 4.959}, "sites": [["V", "1a", 0, 0, 0], ["V", "4k", 0.2488, 0.5, 0.2561], ["Mo", "1d", 0, 0, 0.5], ["Sb", "2g", 0, 0.5, 0.7615]], "relaxed_in": "r²SCAN", "starting_structure": "a guess, made by putting other elements into another crystal's structure, and relaxing or resizing it with learned potentials"}, "values": {"magnetic_order": "none", "kind_of_order_is_decided_in_this_method": true, "net_moment_μB_per_formula_unit": 0.0}, "ground_state": {"method": "r²SCAN", "program": "dft", "energy_above_hull_meV_per_atom": 1}, "notes_on_the_results": {"notes": ["No lower state came from starting with parallel or opposed spins."]}}